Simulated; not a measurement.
{"property": "cleavage", "host": "GaN", "host_structure": "wurtzite", "plane": "(0 1 -1 2)", "series": ["The cleavage of wurtzite GaN", "The cleavage of wurtzite crystals on (0 1 -1 2)"], "definition": "The work of separation is the energy to part the crystal at a cut, per unit area, and so is the sum of the two new faces' energies. The rigid one moves the two sides apart with no atom relaxed, and the traction is its slope with the opening. The cut is the one with the lowest relaxed work that was found in the plane's own cell, and the lowest work also counts any wider cell that was searched. Griffith's toughness is the stress intensity at which a sharp mode-I crack on this plane releases the lowest work, by anisotropic elasticity in plane strain. It is given as a range over the directions of the crack's front. It leaves out lattice trapping and plastic flow, so a ductile metal's real toughness is far higher. The z axis is the plane's normal, so a slab's upper face is (0 1 -1 2).", "method": "r²SCAN in VASP 6.6.1 (a patched build), on 40 atoms that are 18.9 Å thick, in a cell of 3.19 × 7.58 Å, with about 12.5 Å of vacuum once they're apart. The learned potential PET-MAD ranked 16 cuts of the plane's own cell, and searched the lowest for other forms, in 200 relaxations from shakes and bursts of heat. It searched 3 doubled cells likewise, for reconstructions and stepped cuts, in 4314 more. r²SCAN then relaxed the starts that are listed, and every value and structure here is DFT's. No atom was added or removed, and a reconstruction of a longer period would be missed. Forms in which N or O pairs as in a molecule were left out, where there was any other. Proposed forms in which a layer peels off were left out, since in a metastable crystal they begin another phase. So were clean faces on which the search's heat or hard shakes had put an atom on another element's site, or sunk one metal below another, which takes diffusion. The slab's middle, with 11 of its atoms, was held as in the crystal. The rest was relaxed on 24 k-points, and the energy is on 54 k-points, with Gaussian smearing of 0.1 eV and, where its faces differ, a dipole correction. A relaxation had that only if the slab has a gap and its two vacuum levels differ by over 1 eV. The closed cell has the same points in the plane, and its cut was opened by lengthening its third vector, with fewer points along that as it opens. All values are from plane waves to 600 eV and the PAW datasets Ga_h and N_GW_new. Stresses were corrected for the basis's Pulay stress. Moments, parallel on each face, were tried on the atoms that lose bonds, in the rigid cut and in any low slab with a gap under 0.6 eV. A magnetic state is given if it's over 4 meV lower, so where moments are just setting in, a traction can be too high by a few per cent of the peak. PBEsol and r²SCAN+rVV10 repeated the key energies, and the traction at r²SCAN's peak, as single points on its structures, strained to their own lattices, but for r²SCAN+rVV10, which is on r²SCAN's. HSE06 repeated the relaxed work on the unstrained structures and 8 k-points, with r²SCAN's change to the finer mesh added. The other functionals had the starting moments of r²SCAN's magnetic states, and tried no others. Bader's charges are from critic2. Neighbours are listed out to 2.38 Å, or to 1.22 times the nearest one's distance if that is more, and gaps are those on the k-mesh. There is no spin–orbit coupling, zero-point motion or temperature.", "known_errors": "On the cases calculated so far, the main method missed its check against published measurements, most of them taken from abstracts or at second hand: Griffith's toughness was off by 31% (0.18 MPa√m) at the median of 37 measured planes of brittle crystals, and too low in 25, and the order was right in 92% of the pairs whose measurements differ by over 30%. The plane of lowest toughness was one that is seen to cleave most readily in 36 of 47 crystals. In a sample of planes, a finer k-mesh or a thicker slab moved the work by under 1%, but by 3% where a face reconstructs deeply. Single points in a second code, our DFT code, on the same structures gave most works within 2%, and all within about 4%. With dispersion a slab still attracts its images: twice the vacuum raised such functionals' works by up to 0.013 J/m², which is 3% of a layered crystal's. A harder search of the wider cells was then added wherever a wider form competes, except in metallic elements, but such a plane may have a still lower one. The traction is that of the cut of the lowest rigid work, and on the learned potential another cut's peak is over 10% lower in 4% of planes.", "doubts": ["Some of these results are doubtful; see the notes after them."], "rigid_work_of_separation_J_per_m2": {"r2SCAN": 7.01, "PBEsol": 6.94, "r2SCAN+rVV10": 7.45}, "relaxed_work_of_separation_J_per_m2": {"r2SCAN": 5.95, "PBEsol": 5.87, "r2SCAN+rVV10": 6.4, "HSE06": 5.99}, "relaxed_work_of_separation_in_a_wider_cell_J_per_m2": {"r2SCAN": 5.38, "PBEsol": null, "r2SCAN+rVV10": null, "HSE06": null}, "agreement_on_the_lowest_work": "Fewer than two methods gave a value.", "peak_traction_GPa": {"r2SCAN": 53.0, "PBEsol": 50.3, "r2SCAN+rVV10": 54.1}, "agreement_on_the_traction": "The methods span 3.8 GPa, or 7% of their mean size.", "opening_at_the_peak_r2SCAN_ang": 0.64, "Griffith_toughness_r2SCAN_MPa_sqrt_m": [1.25, 1.29], "stiffness_along_the_normal_r2SCAN_GPa": 334, "cut": {"bonds_broken_in_the_cell": "3 Ga–N of 1.95 Å, 1 Ga–N of 1.96 Å", "outermost_atoms": "1 N on the upper face and 1 Ga on the lower", "gap_between_its_atomic_planes_ang": 0.47, "bonds_broken_per_nm2": 16.6, "rigid_work_per_broken_bond_r2SCAN_eV": 2.64}, "perfect_crystal_r2SCAN": {"space_group": "P6_3mc (186)", "conventional_cell_to_which_the_indices_refer": {"a_ang": 3.187, "c_ang": 5.192, "gamma": 120.0}, "gap_eV": 2.31, "atoms": [{"element": "Ga", "neighbours_ang": "4 N at 1.950", "bader_charge_e": 1.63}, {"element": "N", "neighbours_ang": "4 Ga at 1.950", "bader_charge_e": -1.63}]}, "rigid_opening_r2SCAN": {"columns": ["opening_ang", "energy_J_per_m2", "traction_GPa", "gap_eV", "largest_moment_muB"], "rows": ["0 | 0.0 | 0.11 | 2.31 | –", "0.15 | 0.201 | 25.4 | 2.16 | –", "0.3 | 0.708 | 41.3 | 1.8 | –", "0.45 | 1.395 | 49.7 | 1.3 | –", "0.6 | 2.166 | 52.6 | 0.79 | –", "0.64 | 2.377 | 53.0 | 0.67 | –", "0.8 | 3.21 | 51.0 | 0.22 | –", "1.05 | 4.392 | 42.2 | 0.0 | 0.13", "1.4 | 5.55 | 23.8 | 0.0 | 0.64", "1.9 | 6.323 | 9.63 | 0.0 | 0.84", "2.6 | 6.767 | 3.23 | 0.0 | 0.76", "3.6 | 6.921 | 0.77 | 0.0 | 0.7", "apart | 7.008 | – | 0.0 | 0.72"]}, "starts_on_the_coarser_mesh_r2SCAN": [{"start": "the rigid cut", "cut": {"bonds_broken_in_the_cell": "2 Ga–N of 1.95 Å, 2 Ga–N of 1.96 Å", "outermost_atoms": "1 N on both faces", "shape": "the sides interlock by 0.63 Å"}, "work_J_per_m2": 6.86}, {"start": "the rigid cut", "cut": {"bonds_broken_in_the_cell": "2 Ga–N of 1.95 Å, 2 Ga–N of 1.96 Å", "outermost_atoms": "1 Ga on the upper face and 1 N on the lower", "gap_between_its_atomic_planes_ang": 0.79}, "work_J_per_m2": 6.51}, {"start": "the rigid cut", "work_J_per_m2": 6.4}, {"start": "the potential's lowest", "cut": {"bonds_broken_in_the_cell": "2 Ga–N of 1.95 Å, 2 Ga–N of 1.96 Å", "outermost_atoms": "1 Ga on the upper face and 1 N on the lower", "gap_between_its_atomic_planes_ang": 0.79}, "work_J_per_m2": 6.53}, {"start": "the potential's lowest", "work_J_per_m2": 6.2}, {"start": "a trial of moments", "cut": {"bonds_broken_in_the_cell": "2 Ga–N of 1.95 Å, 2 Ga–N of 1.96 Å", "outermost_atoms": "1 N on both faces", "shape": "the sides interlock by 0.63 Å"}, "work_J_per_m2": 6.25}, {"start": "a trial of moments", "cut": {"bonds_broken_in_the_cell": "2 Ga–N of 1.95 Å, 2 Ga–N of 1.96 Å", "outermost_atoms": "1 Ga on the upper face and 1 N on the lower", "gap_between_its_atomic_planes_ang": 0.79}, "work_J_per_m2": 6.0}, {"start": "a trial of moments", "work_J_per_m2": 6.12}, {"start": "a trial of moments", "cut": {"bonds_broken_in_the_cell": "2 Ga–N of 1.95 Å, 2 Ga–N of 1.96 Å", "outermost_atoms": "1 Ga on the upper face and 1 N on the lower", "gap_between_its_atomic_planes_ang": 0.79}, "work_J_per_m2": 6.51}, {"start": "a trial of moments", "work_J_per_m2": 5.95, "ended": "as the one given"}, {"start": "a shake of the best", "work_J_per_m2": 5.95}, {"start": "the potential's lowest", "cells": 2, "cut": "another, which is stepped", "work_J_per_m2": 5.38, "ended": "as the one given"}, {"start": "the potential's lowest", "cells": 2, "cut": "another, which is stepped", "work_J_per_m2": 5.54}, {"start": "a trial of moments", "cells": 2, "cut": "another, which is stepped", "work_J_per_m2": 5.45}, {"start": "the potential's lowest", "cells": 2, "work_J_per_m2": 5.78}, {"start": "a trial of moments", "cells": 2, "work_J_per_m2": 5.7}, {"start": "a shake of the best", "cells": 2, "cut": "another, which is stepped", "work_J_per_m2": 5.38}], "relaxed_slab_r2SCAN": {"slab_gap_eV": 0.0, "work_function_eV": {"upper_face": 5.41, "lower_face": 5.0}, "moment_muB_per_cell": 1.51, "outermost_atoms_of_the_upper_face": [{"element": "N", "depth_ang": 0.0, "moved_outwards_ang": 0.01, "moved_sideways_ang": 0.12, "neighbours_ang": "2 Ga at 1.854, 1 Ga at 1.922", "bader_charge_e": -1.49, "moment_muB": 0.04}, {"element": "Ga", "depth_ang": 0.4, "moved_outwards_ang": 0.41, "moved_sideways_ang": 1.78, "neighbours_ang": "2 N at 1.854, 1 N at 1.872", "bader_charge_e": 1.54, "moment_muB": 0.0}, {"element": "Ga", "depth_ang": 1.33, "moved_outwards_ang": 0.11, "moved_sideways_ang": 0.07, "neighbours_ang": "3 N at 1.916, 1 N at 2.009", "bader_charge_e": 1.62, "moment_muB": -0.02}, {"element": "N", "depth_ang": 1.44, "moved_outwards_ang": -0.17, "moved_sideways_ang": 0.13, "neighbours_ang": "2 Ga at 1.913, 1 Ga at 1.940", "bader_charge_e": -1.19, "moment_muB": 0.6}, {"element": "N", "depth_ang": 1.95, "moved_outwards_ang": -0.05, "moved_sideways_ang": 0.02, "neighbours_ang": "2 Ga at 1.876, 1 Ga at 1.942", "bader_charge_e": -1.38, "moment_muB": 0.39}], "outermost_atoms_of_the_lower_face": [{"element": "N", "depth_ang": 0.0, "moved_outwards_ang": 0.01, "moved_sideways_ang": 0.04, "neighbours_ang": "2 Ga at 1.836, 1 Ga at 1.941", "bader_charge_e": -1.53, "moment_muB": 0.0}, {"element": "Ga", "depth_ang": 0.11, "moved_outwards_ang": -0.27, "moved_sideways_ang": 0.17, "neighbours_ang": "2 N at 1.836, 1 N at 1.933", "bader_charge_e": 1.52, "moment_muB": 0.0}, {"element": "Ga", "depth_ang": 0.37, "moved_outwards_ang": 0.1, "moved_sideways_ang": 0.04, "neighbours_ang": "2 N at 1.981", "bader_charge_e": 0.8, "moment_muB": 0.0}, {"element": "N", "depth_ang": 1.26, "moved_outwards_ang": 0.0, "moved_sideways_ang": 0.05, "neighbours_ang": "1 Ga at 1.933, 2 Ga at 1.959, 1 Ga at 1.979", "bader_charge_e": -1.61, "moment_muB": 0.0}, {"element": "Ga", "depth_ang": 1.69, "moved_outwards_ang": 0.04, "moved_sideways_ang": 0.01, "neighbours_ang": "3 N at 1.947, 1 N at 1.988", "bader_charge_e": 1.6, "moment_muB": 0.0}], "structure": {"cell_ang": [[3.187, 0.0, 0.0], [0.0, 7.578, 0.0], [0.0, 0.0, 30.9]], "atoms_ang": ["Ga -3.187 2.952 6.521", "N -1.594 2.049 6.408", "Ga 0.000 -1.304 6.782", "N -3.187 4.506 7.671", "Ga -1.594 1.098 8.099", "N 0.000 -0.010 8.286", "Ga 1.594 -3.325 8.783", "N -1.594 2.452 9.555", "Ga 0.000 -0.898 10.030", "N 1.594 -2.002 10.202", "Ga 3.187 -5.357 10.656", "N 0.000 0.441 11.451", "Ga 1.594 -2.915 11.930", "N 3.187 -4.021 12.083", "Ga 4.781 -7.370 12.555", "N 1.594 -1.573 13.348", "Ga 3.187 -4.924 13.814", "N 4.781 -6.033 13.978", "Ga 6.375 -9.383 14.444", "N 3.187 -3.584 15.239", "Ga 4.781 -6.935 15.705", "N 6.375 -8.044 15.869", "Ga 7.968 -11.394 16.336", "N 4.781 -5.595 17.130", "Ga 6.375 -8.946 17.596", "N 7.968 -10.055 17.760", "Ga 9.562 -13.416 18.227", "N 6.375 -7.613 19.022", "Ga 7.968 -10.958 19.492", "N 9.562 -12.070 19.640", "Ga 11.156 -15.431 20.130", "N 7.968 -9.626 20.916", "Ga 9.562 -12.966 21.367", "N 11.156 -14.089 21.544", "Ga 12.750 -17.457 22.030", "N 9.562 -11.611 22.758", "Ga 11.156 -14.906 23.379", "N 12.750 -15.959 23.263", "Ga 12.750 -20.235 24.311", "N 11.156 -13.517 24.708"]}}, "slab_in_the_wider_cell_r2SCAN": {"cell": "6.37 × 8.22 Å at 67°", "sort": "a stepped cut, which shares the atoms otherwise between the sides", "slab_gap_eV": 0.93, "ionisation_energy_of_the_highest_filled_level_which_may_be_a_surface_state_eV": {"upper_face": 5.2, "lower_face": 4.57}, "outermost_atoms_of_the_upper_face": [{"element": "Ga", "depth_ang": 0.0, "neighbours_ang": "2 N at 1.819, 1 N at 2.153", "bader_charge_e": 1.43}, {"element": "N", "depth_ang": 0.28, "neighbours_ang": "1 Ga at 1.819, 1 Ga at 1.834, 1 Ga at 1.997", "bader_charge_e": -1.44}, {"element": "Ga", "depth_ang": 1.28, "neighbours_ang": "1 N at 1.834, 2 N at 1.910", "bader_charge_e": 1.54}, {"element": "N", "depth_ang": 1.48, "neighbours_ang": "2 Ga at 1.949, 1 Ga at 1.963, 1 Ga at 2.153", "bader_charge_e": -1.63}, {"element": "N", "depth_ang": 1.61, "neighbours_ang": "2 Ga at 1.835, 1 Ga at 1.846", "bader_charge_e": -1.57}], "outermost_atoms_of_the_lower_face": [{"element": "N", "depth_ang": 0.0, "neighbours_ang": "2 Ga at 1.850, 1 Ga at 1.931", "bader_charge_e": -1.52}, {"element": "N", "depth_ang": 0.06, "neighbours_ang": "2 Ga at 1.839, 1 Ga at 1.933", "bader_charge_e": -1.54}, {"element": "Ga", "depth_ang": 0.16, "neighbours_ang": "2 N at 1.845, 1 N at 1.923", "bader_charge_e": 1.51}, {"element": "Ga", "depth_ang": 1.25, "neighbours_ang": "2 N at 2.079, 2 N at 2.134, 1 Ga at 2.510", "bader_charge_e": 1.57}, {"element": "N", "depth_ang": 1.29, "neighbours_ang": "1 Ga at 1.923, 1 Ga at 1.978, 1 Ga at 2.006, 1 Ga at 2.135", "bader_charge_e": -1.56}], "structure": {"cell_ang": [[6.375, 0.0, 0.0], [3.187, 7.578, 0.0], [0.0, 0.0, 32.0]], "atoms_ang": ["Ga -3.124 3.018 6.557", "Ga -0.049 3.019 6.558", "N -1.586 2.003 6.397", "N 1.601 2.211 6.456", "Ga 1.599 -1.429 7.646", "Ga 4.785 -3.153 8.655", "N -3.027 4.572 7.686", "N -0.153 4.573 7.686", "Ga -1.587 0.817 7.921", "Ga 1.600 1.274 8.146", "N 0.170 -0.051 8.263", "N 3.029 -0.052 8.261", "Ga 1.597 -3.598 8.910", "Ga 6.359 -5.378 10.658", "N -1.591 2.215 9.562", "N 1.596 2.600 9.566", "Ga 0.014 -0.881 10.042", "Ga 3.183 -0.880 10.040", "N 1.599 -2.053 10.186", "N 4.785 -1.949 10.183", "Ga 3.207 -5.379 10.658", "Ga 7.968 -7.371 12.552", "N 0.022 0.433 11.471", "N 3.167 0.434 11.470", "Ga 1.597 -2.917 11.946", "Ga 4.783 -2.913 11.894", "N 3.188 -4.024 12.078", "N 6.379 -4.023 12.078", "Ga 4.781 -7.379 12.577", "Ga 9.562 -9.383 14.444", "N 1.594 -1.578 13.354", "N 4.781 -1.577 13.334", "Ga 3.187 -4.924 13.814", "Ga 6.375 -4.924 13.814", "N 4.781 -6.033 13.978", "N 7.968 -6.033 13.978", "Ga 6.375 -9.383 14.444", "Ga 11.156 -11.394 16.336", "N 3.187 -3.584 15.239", "N 6.375 -3.584 15.239", "Ga 4.781 -6.935 15.705", "Ga 7.968 -6.935 15.705", "N 6.375 -8.044 15.869", "N 9.562 -8.044 15.869", "Ga 7.968 -11.394 16.336", "Ga 12.750 -13.405 18.227", "N 4.781 -5.595 17.130", "N 7.968 -5.595 17.130", "Ga 6.375 -8.946 17.596", "Ga 9.562 -8.946 17.596", "N 7.968 -10.055 17.760", "N 11.156 -10.055 17.760", "Ga 9.562 -13.405 18.227", "Ga 14.338 -15.437 20.129", "N 6.373 -7.606 19.025", "N 9.560 -7.614 19.021", "Ga 7.959 -10.938 19.502", "Ga 11.163 -10.938 19.502", "N 9.561 -12.047 19.641", "N 12.748 -12.050 19.619", "Ga 11.156 -15.437 20.129", "Ga 15.936 -17.343 22.158", "N 7.934 -9.632 20.942", "N 11.187 -9.631 20.943", "Ga 9.561 -13.020 21.319", "Ga 12.748 -12.968 21.301", "N 11.175 -14.054 21.517", "N 14.322 -14.054 21.517", "Ga 12.748 -17.443 22.022", "Ga 17.527 -19.772 23.717", "N 9.560 -11.664 22.803", "N 12.747 -11.614 22.845", "Ga 11.301 -15.082 23.251", "Ga 14.197 -15.083 23.250", "N 12.748 -16.202 23.388", "N 15.936 -15.922 23.512", "Ga 14.342 -19.772 23.717", "Ga 19.122 -21.942 24.997", "N 11.242 -13.728 24.718", "N 14.253 -13.729 24.717"]}}, "notes_on_the_results": {"doubts": ["The cut's two faces differ, and charge or a field can pass between them through so thin a slab. The work may then depend on its thickness. The rigid cut has no gap, as is usual for a polar cut, whose work may be much lower with a stepped cut in a larger cell than was searched.", "PBEsol gave no result in the wider cell. Our computing time ended before its runs did.", "r²SCAN+rVV10 gave no result in the wider cell. Our computing time ended before its runs did.", "HSE06 gave no result in the wider cell. Our computing time ended before its runs did."]}, "run_times": ["r²SCAN relaxation of the crystal, in VASP (4 atoms): 266 s on 16 vCPUs (AMD EPYC).", "a search of cuts and their faces on the learned potential PET-MAD, 2 runs (40 atoms): 545 to 699 s each on 16 vCPUs (AMD EPYC, Intel Xeon).", "r²SCAN relaxation of a slab, in VASP, 22 runs (40 to 80 atoms): 2,637 to 19,972 s each on 32 vCPUs (AMD EPYC, Intel Xeon).", "r²SCAN trial of moments, in VASP, 4 runs (40 to 80 atoms): 3,332 to 18,817 s each on 32 vCPUs (AMD EPYC, Intel Xeon).", "r²SCAN relaxation of a slab, from a shake, in VASP, 2 runs (40 to 80 atoms): 6,369 to 14,723 s each on 32 vCPUs (AMD EPYC, Intel Xeon).", "r²SCAN single point of a slab, in VASP, 7 runs (40 to 80 atoms): 769 to 14,041 s each on 32 vCPUs (AMD EPYC, Intel Xeon).", "r²SCAN single point of the closed cell, in VASP, 2 runs (40 atoms): 135 to 892 s each on 32 vCPUs (AMD EPYC).", "r²SCAN single point of a partly opened cut, in VASP, 11 runs (40 atoms): 782 to 5,707 s each on 32 vCPUs (AMD EPYC, Intel Xeon).", "PBEsol relaxation of the crystal, in VASP (4 atoms): 34 s on 16 vCPUs (AMD EPYC).", "PBEsol single point of the closed cell, in VASP (40 atoms): 457 s on 32 vCPUs (AMD EPYC).", "PBEsol single point of a slab, in VASP, 2 runs (40 atoms): 1,682 to 2,554 s each on 32 vCPUs (AMD EPYC).", "PBEsol single point of a partly opened cut, in VASP (40 atoms): 418 s on 32 vCPUs (Intel Xeon).", "r²SCAN+rVV10 single point of the closed cell, in VASP (40 atoms): 817 s on 32 vCPUs (AMD EPYC).", "r²SCAN+rVV10 single point of a slab, in VASP, 2 runs (40 atoms): 2,911 to 3,680 s each on 32 vCPUs (AMD EPYC).", "r²SCAN+rVV10 single point of a partly opened cut, in VASP (40 atoms): 2,381 s on 32 vCPUs (AMD EPYC).", "HSE06 single point of the closed cell, in VASP (40 atoms): 4,186 s on 32 vCPUs (AMD EPYC).", "HSE06 single point of a slab, in VASP (40 atoms): 10,935 s on 32 vCPUs (Intel Xeon).", "a search of faces in a wider cell on the learned potential PET-MAD, 12 runs (80 atoms): 2,298 to 10,917 s each on 16 vCPUs (AMD EPYC, Intel Xeon).", "r²SCAN phonons and stiffness of the unstrained crystal, in VASP (32 atoms): 2,977 s on 32 vCPUs (AMD EPYC)."]}